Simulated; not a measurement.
{"step": "CNH* → CN* + H*", "face": "ScSi(010)", "method": "r²SCAN+rVV10 single points in two plane-wave PAW programs, our DFT code and VASP 6.6.1 (at 600 eV, mostly on its GW or hard potentials, with real-space projectors and from a rough start in RPBE), on a saddle and the minima on its two sides, as rev-vdW-DF2 made them from a learned potential's path. They share the slab of 64 atoms, the k-mesh and the smearing. Both values are without spin, so that they can be compared. rev-vdW-DF2 found no moment at the saddle, though r²SCAN may have a lower, magnetic state. The minima needn't be the lowest states of the reactants and products, and a star marks what is adsorbed. This tests the programs, and says nothing of the functional's own error.", "bonded": {"before": "C to 2 Sc; N to 1 Sc; H to 1 Sc", "top": "C to 2 Sc; N to 1 Sc; H to 1 Sc", "after": "C to 2 Sc; N to 1 Sc; H to 2 Sc"}, "top_above_the_minimum_before_it_eV": {"our DFT code": 0.143, "VASP": 0.139, "difference": "0.004 eV, 2.8% of their mean size"}, "top_above_the_minimum_after_it_eV": {"our DFT code": 1.603, "VASP": 1.603, "difference": "0.000 eV, 0.0% of their mean size"}, "run_times": ["r²SCAN+rVV10 single point on a slab in our DFT code, with a search for lower electronic states, 3 runs (67 atoms): 84 to 210 s each on 16 vCPUs (AMD EPYC, Intel Xeon)."]}